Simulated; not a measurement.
{"material": "P-4m2 CdZnTe₂(100) [zincblende (110)] on F-43m Li₂AgSb(100)", "family": "junctions of semiconductors and insulators", "design": {"substrate": "Li2AgSb", "film": "CdZnTe2", "fit": 1}, "method": "One abrupt interface between two stoichiometric slabs in vacuum, at 0 K, with the film strained to the substrate. Indices are on the axes of each space group's standard setting. Each crystal was relaxed beforehand in r²SCAN+rVV10 in VASP. The learned potential PET-MAD ranked its faces and endings, and with D3 chose the arrangement, and but for magnetic metals and some other magnets set the film's thinning and inner displacements and each slab's far face, which DFT holds as they are. r²SCAN+rVV10 in our DFT code (PAW, 480 eV, dipole correction) relaxed up to 6 Å on each side of the interface, and the same atoms of each slab alone, for up to three pairs of endings. The values are those of the pair with the highest work of separation less the cost of its two cuts, which is the potential's less what the bare slabs gain in DFT. Band edges are those of the unstrained bulk crystals in HSE06, plus any spin–orbit shift, lined up by the atoms' potentials in each slab's middle, and followed to the interface along any field there. The spin–orbit shifts of Li₂AgSb and CdZnTe₂ are from r²SCAN in VASP.", "check_against_measurements": {"summary": "The valence offsets were compared with published measurements on 103 pairs, whatever face was measured, and the conduction offsets on 40, many of them derived from measured gaps. They were 0.91 and 0.93 eV off (root mean square). Half of the valence offsets were within 0.38 eV, but 19 missed by over 1 eV, and the worst by 3.9 eV. Sorted afterwards, those with a face that is said to be made neutral by a partly filled plane, or with a warning of a field, did no better than predicting no change, and those with a gap of over 6 eV were about 1.2 eV off. The work and the dipole are unchecked. About a fifth of the library was added after this comparison: most of its magnets, ordered alloys and semimetals, every crystal of over 24 atoms, and those with Pr, Nd or a noble gas.", "properties": {"valence offset": {"bar": "missed, with a mean error in a change of 0.92 eV, against a bar of 0.35 and 1.76 for predicting no change", "least_change_taken_as_resolved": "0.95 eV"}, "conduction offset": {"bar": "missed, with a mean error in a change of 0.70 eV, against a bar of 0.35 and 1.42 for predicting no change", "least_change_taken_as_resolved": "0.95 eV"}}}, "known_limit": "Our DFT code often warns that a k-mesh, which is shifted off Γ, lacks the crystal's symmetry. For 107 bulk crystals with that warning, the HSE06 gaps were within 0.1 eV of VASP's. Its effect on the slabs is untested.", "warnings": ["Under this face, CdZnTe₂'s ordered cell has planes with unlike shares of Cd and Zn, where a random alloy's are alike. So its bare levels and the values belong to this ordering and ending, and needn't be the alloy's.", "CdZnTe₂ is a small ordered cell, which stands for a crystal whose mixed atoms are usually disordered. Its gap and band edges may differ from a random one's by a few tenths of an eV.", "Nothing tests how far the two crystals would react in time, or whether this interface could be grown. Other faces, endings or oxygen contents can give very different values."], "caution": "Some of these results are doubtful; see the notes after them.", "substrate": {"formula": "Li2AgSb", "space_group": "F-43m", "lattice_lengths_A": [6.583, 6.583, 6.583], "face": "(100)", "cells_in_the_ending": 2, "outer_planes_before_relaxing": "LiAg, Li₂Sb₂ at 1.6 Å", "on_the_relaxed_bare_face": "each element's outermost atom lies at a depth of 0.0 Å for Li, 0.5 Å for Ag and 1.3 Å for Sb", "hse06_gap_eV": 0.67, "r2scan_rvv10_gap_without_spin_orbit_coupling_eV": 0.7, "spin_orbit_coupling_included": true, "bare_ionisation_energy_eV": null, "bare_electron_affinity_eV": null}, "film": {"formula": "CdZnTe2", "space_group": "P-4m2", "lattice_lengths_A": [4.431, 4.431, 6.381], "face": "(100)", "cells_in_the_ending": 1, "outer_planes_before_relaxing": "CdTe, ZnTe at 2.2 Å", "on_the_relaxed_bare_face": "each element's outermost atom lies at a depth of 0.0 Å for Te, 0.7 Å for Cd and 2.3 Å for Zn", "note": "The lattice lengths are the unstrained crystal's, and the bare levels the strained film's.", "hse06_gap_eV": 1.53, "r2scan_rvv10_gap_without_spin_orbit_coupling_eV": 1.36, "spin_orbit_coupling_included": true, "bare_ionisation_energy_eV": 5.34, "bare_electron_affinity_eV": 3.81}, "fit": "3 cells of CdZnTe₂(100) on 4 of Li₂AgSb(100), with [001] along [001], in 86.7 Å² and 172 atoms; the film is strained by +3.2% and −0.9% in the plane and −1.2% along its normal", "values": {"valence_offset_eV": null, "conduction_offset_eV": null, "work_of_separation_J_per_m2": 0.65, "shortest_distance_across_A": 2.62, "interface_dipole_eV": null, "alignment": null}, "standard_errors": {}, "definitions": {"valence_offset_eV": "The film's valence edge less the substrate's.", "conduction_offset_eV": "The film's conduction edge less the substrate's.", "work_of_separation_J_per_m2": "The energy to part the interface into two relaxed slabs, with the film still strained.", "shortest_distance_across_A": "The shortest distance between an atom of the substrate and one of the film.", "interface_dipole_eV": "How far joining raises the film's levels against the substrate's, from where a common vacuum level puts them."}, "search": ["the learned potential PET-MAD, with D3's dispersion, relaxed 32 placings of 2 pairs of endings, and has a work of separation of 0.71 J/m² for this one", "Li₂AgSb(100) is made neutral by a partly filled outer plane, and ends, before relaxing and in 2 cells of its face, in LiAg, Li₂Sb₂ at 1.6 Å", "CdZnTe₂ ends, before relaxing and in one cell of its face, in CdTe, ZnTe at 2.2 Å", "CdZnTe₂'s indices are on its ordered cell's axes, and its (100) is the (110) face of its parent zincblende"], "other_endings": null, "bonding": "shortest distance across 2.62 Å (Te–Li, the film's atom first); contacts within 1.17 times their covalent radii and 0.7 Å of both atoms' shortest: Te–Li 8.1 per nm² at 2.62–2.97 Å, Cd–Ag 2.3 per nm² at 2.69–2.83 Å, Cd–Li 4.6 per nm² at 2.87–3.12 Å, Cd–Sb 2.3 per nm² at 2.92–3.24 Å", "structure": {"cell_A": [[4.655, 4.655, 0.0], [-9.31, 9.31, 0.0], [0.0, 0.0, 57.6]], "symbols": "Li Ag Li Sb Li Sb Li Ag Li Ag Li Sb Li Sb Li Ag Li Ag Li Sb Li Sb Li Ag Li Ag Li Sb Li Sb Li Ag Li Ag Li Sb Li Sb Li Ag Li Ag Li Sb Li Sb Li Li Ag Ag Li Sb Li Sb Li Ag Li Ag Li Sb Li Sb Li Ag Li Ag Li Sb Li Sb Li Ag Li Ag Li Sb Li Sb Li Ag Li Ag Li Sb Li Sb Li Ag Li Ag Li Sb Li Sb Li Ag Li Ag Li Sb Li Sb Li Li Ag Ag Li Sb Li Sb Li Ag Zn Te Cd Te Zn Te Cd Te Zn Te Cd Te Zn Te Cd Te Zn Te Cd Te Zn Te Cd Te Zn Te Cd Te Zn Te Cd Te Zn Te Cd Te Zn Te Cd Te Zn Te Cd Te Zn Te Cd Te Zn Te Cd Te Zn Te Cd Te Zn Te Cd Te", "substrate_atoms": 112, "positions_from_the_learned_potential_A": [[-2.33, 2.34, 6.74], [-0.0, 4.67, 7.28], [-2.54, 4.82, 8.29], [-0.05, 7.2, 8.05], [2.54, 4.49, 8.28], [0.05, 2.13, 8.04], [-0.0, 0.01, 9.96], [2.33, 2.33, 9.91], [0.0, 4.66, 9.85], [-2.33, 2.33, 9.7], [-0.04, 2.35, 11.45], [2.32, 4.68, 11.48], [0.04, 6.97, 11.45], [-2.32, 4.64, 11.48], [-2.33, 2.33, 13.09], [0.0, 4.65, 13.09], [2.33, 2.33, 13.09], [0.0, 0.0, 13.09], [-2.33, 4.65, 14.74], [0.0, 6.98, 14.74], [2.33, 4.65, 14.74], [0.0, 2.33, 14.74], [0.0, 0.0, 16.38], [2.33, 2.33, 16.38], [0.0, 4.65, 16.38], [-2.33, 2.33, 16.38], [0.0, 2.33, 18.03], [2.33, 4.65, 18.03], [0.0, 6.98, 18.03], [-2.33, 4.65, 18.03], [-2.33, 2.33, 19.67], [0.0, 4.65, 19.67], [2.33, 2.33, 19.67], [0.0, 0.0, 19.67], [-2.33, 4.65, 21.32], [0.0, 6.98, 21.32], [2.33, 4.65, 21.32], [0.0, 2.33, 21.32], [0.0, 0.0, 22.96], [2.33, 2.33, 22.96], [0.0, 4.65, 22.96], [-2.33, 2.33, 22.96], [0.02, 2.33, 24.63], [2.29, 4.64, 24.54], [-0.23, 6.9, 24.78], [-2.27, 4.65, 24.57], [-2.29, 2.29, 26.22], [-6.93, 11.58, 26.23], [0.11, 4.48, 26.39], [-4.69, 13.93, 26.1], [-4.37, 4.77, 29.25], [-0.08, 6.98, 27.89], [2.19, 4.04, 28.45], [0.18, 2.07, 27.89], [-0.69, 4.43, 29.34], [2.39, 6.89, 28.85], [-6.98, 6.99, 6.74], [-4.66, 9.32, 7.28], [-7.2, 9.48, 8.29], [-4.7, 11.86, 8.05], [-2.12, 9.15, 8.28], [-4.61, 6.79, 8.04], [-4.66, 4.66, 9.96], [-2.33, 6.99, 9.91], [-4.65, 9.32, 9.85], [-6.98, 6.98, 9.7], [-4.69, 7.0, 11.45], [-2.34, 9.34, 11.48], [-4.61, 11.62, 11.45], [-6.98, 9.29, 11.48], [-6.98, 6.98, 13.09], [-4.65, 9.31, 13.09], [-2.33, 6.98, 13.09], [-4.65, 4.65, 13.09], [-6.98, 9.31, 14.74], [-4.65, 11.64, 14.74], [-2.33, 9.31, 14.74], [-4.65, 6.98, 14.74], [-4.65, 4.65, 16.38], [-2.33, 6.98, 16.38], [-4.65, 9.31, 16.38], [-6.98, 6.98, 16.38], [-4.65, 6.98, 18.03], [-2.33, 9.31, 18.03], [-4.65, 11.64, 18.03], [-6.98, 9.31, 18.03], [-6.98, 6.98, 19.67], [-4.65, 9.31, 19.67], [-2.33, 6.98, 19.67], [-4.65, 4.65, 19.67], [-6.98, 9.31, 21.32], [-4.65, 11.64, 21.32], [-2.33, 9.31, 21.32], [-4.65, 6.98, 21.32], [-4.65, 4.65, 22.96], [-2.33, 6.98, 22.96], [-4.65, 9.31, 22.96], [-6.98, 6.98, 22.96], [-4.39, 7.05, 24.79], [-2.37, 9.29, 24.62], [-4.63, 11.64, 24.53], [-6.99, 9.33, 24.52], [-6.96, 7.1, 26.23], [-2.33, 5.6, 27.16], [-4.78, 9.48, 26.3], [-4.65, 4.68, 26.15], [-6.71, 9.48, 28.56], [-4.68, 11.82, 27.92], [-2.36, 8.74, 27.65], [-4.57, 7.06, 27.7], [-5.01, 6.95, 30.72], [-2.25, 11.12, 28.89], [-0.54, 1.96, 50.06], [-4.45, 13.56, 50.86], [-5.62, 12.4, 48.56], [0.88, 3.37, 48.4], [-0.24, 2.26, 46.27], [-4.41, 13.6, 46.27], [-5.67, 12.34, 44.08], [0.83, 3.33, 44.08], [-0.24, 2.26, 41.89], [-4.41, 13.6, 41.89], [-5.67, 12.34, 39.71], [0.83, 3.33, 39.71], [-0.24, 2.26, 37.52], [-4.41, 13.6, 37.52], [-5.64, 12.41, 35.26], [0.85, 3.31, 35.34], [-0.12, 2.32, 33.07], [-4.38, 13.64, 33.02], [-5.34, 12.33, 30.71], [1.17, 3.7, 31.17], [-3.64, 5.06, 50.06], [1.75, 7.35, 50.86], [0.59, 6.19, 48.56], [-2.23, 6.48, 48.4], [-3.34, 5.36, 46.27], [1.8, 7.4, 46.27], [0.54, 6.14, 44.08], [-2.27, 6.43, 44.08], [-3.34, 5.36, 41.89], [1.8, 7.4, 41.89], [0.54, 6.14, 39.71], [-2.27, 6.43, 39.71], [-3.34, 5.36, 37.52], [1.8, 7.4, 37.52], [0.6, 6.11, 35.31], [-2.21, 6.46, 35.4], [-3.36, 5.37, 33.33], [-2.78, 2.8, 33.15], [0.5, 6.48, 30.94], [-2.39, 6.16, 31.03], [-6.74, 8.16, 50.06], [-1.35, 10.45, 50.86], [-2.51, 9.3, 48.56], [-5.33, 9.58, 48.4], [-6.44, 8.47, 46.27], [-1.3, 10.5, 46.27], [-2.56, 9.24, 44.08], [-5.38, 9.53, 44.08], [-6.44, 8.47, 41.89], [-1.3, 10.5, 41.89], [-2.56, 9.24, 39.71], [-5.38, 9.53, 39.71], [-6.44, 8.47, 37.52], [-1.3, 10.5, 37.52], [-2.61, 9.24, 35.38], [-5.39, 9.57, 35.37], [-6.46, 8.43, 33.26], [-1.35, 10.43, 33.13], [-2.58, 9.11, 30.7], [-5.48, 9.5, 31.1]], "relaxed_positions_A": [[-2.33, 2.34, 6.74], [-0.0, 4.67, 7.28], [-2.54, 4.82, 8.29], [-0.05, 7.2, 8.05], [2.54, 4.49, 8.28], [0.05, 2.13, 8.04], [-0.0, 0.01, 9.96], [2.33, 2.33, 9.91], [0.0, 4.66, 9.85], [-2.33, 2.33, 9.7], [-0.04, 2.35, 11.45], [2.32, 4.68, 11.48], [0.04, 6.97, 11.45], [-2.32, 4.64, 11.48], [-2.33, 2.33, 13.09], [0.0, 4.65, 13.09], [2.33, 2.33, 13.09], [0.0, 0.0, 13.09], [-2.33, 4.65, 14.74], [0.0, 6.98, 14.74], [2.33, 4.65, 14.74], [0.0, 2.33, 14.74], [0.0, 0.0, 16.38], [2.33, 2.33, 16.38], [0.0, 4.65, 16.38], [-2.33, 2.33, 16.38], [0.0, 2.33, 18.03], [2.33, 4.65, 18.03], [0.0, 6.98, 18.03], [-2.33, 4.65, 18.03], [-2.33, 2.33, 19.67], [0.0, 4.65, 19.67], [2.33, 2.33, 19.67], [0.0, 0.0, 19.67], [-2.33, 4.65, 21.32], [0.0, 6.98, 21.32], [2.33, 4.65, 21.32], [0.0, 2.33, 21.32], [0.0, 0.0, 22.96], [2.33, 2.33, 22.96], [0.0, 4.65, 22.96], [-2.33, 2.33, 22.96], [0.01, 2.33, 24.66], [2.29, 4.63, 24.54], [-0.24, 6.92, 24.82], [-2.29, 4.65, 24.58], [-2.28, 2.27, 26.27], [-6.93, 11.58, 26.25], [0.1, 4.52, 26.38], [-4.69, 13.94, 26.1], [-4.48, 4.75, 29.26], [-0.05, 6.97, 27.89], [2.19, 3.97, 28.52], [0.14, 2.1, 27.86], [-0.63, 4.39, 29.42], [2.39, 6.88, 28.97], [-6.98, 6.99, 6.74], [-4.66, 9.32, 7.28], [-7.2, 9.48, 8.29], [-4.7, 11.86, 8.05], [-2.12, 9.15, 8.28], [-4.61, 6.79, 8.04], [-4.66, 4.66, 9.96], [-2.33, 6.99, 9.91], [-4.65, 9.32, 9.85], [-6.98, 6.98, 9.7], [-4.69, 7.0, 11.45], [-2.34, 9.34, 11.48], [-4.61, 11.62, 11.45], [-6.98, 9.29, 11.48], [-6.98, 6.98, 13.09], [-4.65, 9.31, 13.09], [-2.33, 6.98, 13.09], [-4.65, 4.65, 13.09], [-6.98, 9.31, 14.74], [-4.65, 11.64, 14.74], [-2.33, 9.31, 14.74], [-4.65, 6.98, 14.74], [-4.65, 4.65, 16.38], [-2.33, 6.98, 16.38], [-4.65, 9.31, 16.38], [-6.98, 6.98, 16.38], [-4.65, 6.98, 18.03], [-2.33, 9.31, 18.03], [-4.65, 11.64, 18.03], [-6.98, 9.31, 18.03], [-6.98, 6.98, 19.67], [-4.65, 9.31, 19.67], [-2.33, 6.98, 19.67], [-4.65, 4.65, 19.67], [-6.98, 9.31, 21.32], [-4.65, 11.64, 21.32], [-2.33, 9.31, 21.32], [-4.65, 6.98, 21.32], [-4.65, 4.65, 22.96], [-2.33, 6.98, 22.96], [-4.65, 9.31, 22.96], [-6.98, 6.98, 22.96], [-4.38, 7.05, 24.83], [-2.37, 9.31, 24.61], [-4.63, 11.65, 24.56], [-6.99, 9.33, 24.52], [-6.98, 7.11, 26.27], [-2.35, 5.6, 27.24], [-4.77, 9.47, 26.28], [-4.68, 4.68, 26.2], [-6.74, 9.49, 28.61], [-4.68, 11.82, 27.93], [-2.36, 8.69, 27.69], [-4.6, 7.09, 27.72], [-4.99, 6.97, 30.77], [-2.27, 11.08, 28.93], [-0.53, 1.96, 50.13], [-4.44, 13.56, 50.92], [-5.61, 12.4, 48.63], [0.88, 3.37, 48.47], [-0.23, 2.26, 46.34], [-4.4, 13.6, 46.34], [-5.66, 12.34, 44.15], [0.84, 3.33, 44.15], [-0.23, 2.26, 41.96], [-4.4, 13.6, 41.96], [-5.66, 12.34, 39.77], [0.84, 3.33, 39.77], [-0.23, 2.26, 37.58], [-4.4, 13.6, 37.58], [-5.63, 12.42, 35.3], [0.86, 3.31, 35.4], [-0.09, 2.33, 33.11], [-4.35, 13.64, 33.08], [-5.28, 12.32, 30.74], [1.25, 3.73, 31.27], [-3.63, 5.06, 50.13], [1.76, 7.35, 50.92], [0.6, 6.19, 48.63], [-2.22, 6.48, 48.47], [-3.33, 5.36, 46.34], [1.81, 7.4, 46.34], [0.55, 6.14, 44.15], [-2.26, 6.43, 44.15], [-3.33, 5.36, 41.96], [1.81, 7.4, 41.96], [0.55, 6.14, 39.77], [-2.26, 6.43, 39.77], [-3.33, 5.36, 37.58], [1.81, 7.4, 37.58], [0.61, 6.11, 35.36], [-2.2, 6.47, 35.47], [-3.35, 5.39, 33.38], [-2.75, 2.82, 33.23], [0.5, 6.48, 31.04], [-2.36, 6.16, 31.07], [-6.74, 8.16, 50.13], [-1.34, 10.45, 50.92], [-2.5, 9.3, 48.63], [-5.32, 9.58, 48.47], [-6.43, 8.47, 46.34], [-1.3, 10.5, 46.34], [-2.56, 9.24, 44.15], [-5.37, 9.53, 44.15], [-6.43, 8.47, 41.96], [-1.3, 10.5, 41.96], [-2.56, 9.24, 39.77], [-5.37, 9.53, 39.77], [-6.43, 8.47, 37.58], [-1.3, 10.5, 37.58], [-2.6, 9.24, 35.44], [-5.37, 9.59, 35.46], [-6.43, 8.45, 33.34], [-1.33, 10.44, 33.22], [-2.55, 9.11, 30.75], [-5.44, 9.52, 31.18]], "largest_force_eV_per_A": 0.014}, "notes_on_the_results": {"warnings": ["The slab of Li₂AgSb carries a field. The values are less sure for that.", "Alone, the slab of Li₂AgSb has states deep in its gap, as a face that isn't fully reconstructed does. Its bare levels, the dipole and the work may therefore be far from a real surface's, and so may the line-up where the crystals hardly bond.", "The joined cell has next to no gap in r²SCAN, so the offsets depend on how the states there are filled.", "The joined cell has rearranged, moving an atom of Li in Li₂AgSb by 2.7 Å, and another search could end elsewhere.", "The crystals have begun to react or mix, and the values include that. These atoms have lost at least half of their shortest bonds to their own crystal, and are bonded to the other: 1 Li of Li₂AgSb (from Sb to Te).", "Alone, the slab of Li₂AgSb has rearranged, moving an atom of Li by 2.7 Å, much as in the joined cell. Its bare levels are that slab's, and the work is measured against it."], "why_null": "Values of valence_offset_eV, conduction_offset_eV, interface_dipole_eV, alignment, other_endings, bare_ionisation_energy_eV and bare_electron_affinity_eV that aren't known to be sound are left out."}, "run_times": ["structure search with the learned potential PET-MAD and D3 (172 atoms): 316 s on 16 vCPUs (AMD EPYC).", "r²SCAN+rVV10 potentials and edges of a bulk crystal in our DFT code, 2 runs (4 atoms): 5 to 6 s each on 16 vCPUs (AMD EPYC).", "HSE06 band edges of a bulk crystal in our DFT code, 2 runs (4 atoms): 8 to 9 s each on 16 vCPUs (AMD EPYC).", "r²SCAN+rVV10 relaxation of a slab in our DFT code, 5 runs (60 to 172 atoms): 50 to 1,499 s each on 16 vCPUs (AMD EPYC, Intel Xeon).", "r²SCAN+rVV10 single point of a slab in our DFT code, 5 runs (60 to 172 atoms): 62 to 323 s each on 16 vCPUs (AMD EPYC, Intel Xeon).", "HSE06 band edges of Li₂AgSb, at listed points and over the zone, in our DFT code (4 atoms): 10 s on 16 vCPUs (Intel Xeon).", "HSE06 band edges of CdZnTe₂, at listed points and over the zone, in our DFT code (4 atoms): 14 s on 16 vCPUs (Intel Xeon)."]}